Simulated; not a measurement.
{"property": "segregation of a dopant, solute or vacancy to a planar fault", "host": "GaN", "host_structure": "wurtzite", "fault": "inversion domain boundary of the type IDB* on (1 0 -1 0)", "guest": "Sc on a site of Ga, neutral", "series": ["Guests on sites of Ga at the inversion domain boundary of the type IDB* on (1 0 -1 0) in wurtzite GaN"], "definition": "A segregation energy is that of the cell with the guest at a site, less that with it at the reference, 7.4 Å from the fault's middle. A negative one means that the fault binds the guest. The two elements change places across the boundary, and one side is shifted by c/2, so that as built no like atoms bond. The record is for this charge alone, which needn't be the stable one.", "method": "r²SCAN, with plane waves and PAW, in a fixed periodic cell of 288 sites, in which the faults lie 17 Å apart and the guest 9.6 Å from its images. The learned potential PET-MAD, which knows no charge, relaxed 24 starts, with the guest or its neighbours pushed off each site. r²SCAN relaxed every atom, from each ideal site, shaken and without symmetry. The plane waves faded out smoothly about a cutoff of 510 eV, with Gaussian smearing of 0.01 eV, and energies are taken to zero width. The k-mesh was 2×2×1, shifted off Γ. The DFT code's search for lower electronic states ran on each final structure, and included magnetic ones. HSE06 and PBEsol repeated the main sites as single points on r²SCAN's structures, at 480 and 480 eV. The structures were scaled by 1.000 for PBEsol, which brings the pure host to that functional's own volume. There is no spin–orbit coupling, and no vibration or temperature. Neighbours are listed out to 2.37 Å, or to 1.22 times the nearest one's distance if that is more.", "known_errors": "No segregation energy has been checked against a measurement. Wider or longer cells moved ten guests' energies by 0.003 eV (3%) on average, and at most by 0.019. A search with about three times the starts, and harder shakes, changed one of 32 cases drawn at random by over 0.01 eV: an interstitial H, by 0.08. None of those guests had a lone pair.", "segregation_energy_on_the_site_nearest_the_fault's_middle_eV": {"r2SCAN": -0.116, "HSE06": -0.108, "PBEsol": -0.123}, "agreement": "The methods agree on the sign. They span 0.015, or 13% of their mean size.", "sites": [{"height_ang": -0.98, "segregation_energy_eV": {"r2SCAN": -0.116, "HSE06": -0.108, "PBEsol": -0.123}, "r2SCAN": {"without_the_guest": {"neighbours_ang": "2 N at 1.928, 1 N at 1.948, 1 N at 1.982", "bader_charge_e": 1.67}, "neighbours_ang": "2 N at 2.045, 1 N at 2.050, 1 N at 2.106", "move_off_the_site_ang": 0.1, "bader_charge_e": 1.9, "gap_on_a_mesh_that_misses_the_band_edges_eV": 3.37}}, {"height_ang": -1.85, "segregation_energy_eV": {"r2SCAN": 0.01, "HSE06": 0.009, "PBEsol": 0.003}, "r2SCAN": {"without_the_guest": {"neighbours_ang": "2 N at 1.925, 1 N at 1.945, 1 N at 1.955", "bader_charge_e": 1.68}, "neighbours_ang": "2 N at 2.032, 2 N at 2.067", "move_off_the_site_ang": 0.03, "bader_charge_e": 1.9, "gap_on_a_mesh_that_misses_the_band_edges_eV": 3.38}}, {"height_ang": -3.71, "segregation_energy_eV": {"r2SCAN": -0.011}, "r2SCAN": {"without_the_guest": {"neighbours_ang": "2 N at 1.944, 2 N at 1.952", "bader_charge_e": 1.67}, "neighbours_ang": "2 N at 2.051, 2 N at 2.069", "move_off_the_site_ang": 0.05, "bader_charge_e": 1.9, "gap_on_a_mesh_that_misses_the_band_edges_eV": 3.38}}, {"height_ang": -4.61, "segregation_energy_eV": {"r2SCAN": 0.003}, "r2SCAN": {"without_the_guest": {"neighbours_ang": "3 N at 1.945, 1 N at 1.955", "bader_charge_e": 1.67}, "neighbours_ang": "2 N at 2.051, 1 N at 2.060, 1 N at 2.074", "move_off_the_site_ang": 0.04, "bader_charge_e": 1.9, "gap_on_a_mesh_that_misses_the_band_edges_eV": 3.38}}, {"height_ang": -6.46, "segregation_energy_eV": {"r2SCAN": -0.001}, "r2SCAN": {"without_the_guest": {"neighbours_ang": "3 N at 1.946, 1 N at 1.953", "bader_charge_e": 1.67}, "neighbours_ang": "2 N at 2.053, 1 N at 2.060, 1 N at 2.072", "move_off_the_site_ang": 0.04, "bader_charge_e": 1.9, "gap_on_a_mesh_that_misses_the_band_edges_eV": 3.38}}, {"height_ang": -7.37, "role": "the reference", "stands_at_eV": 0.0, "r2SCAN": {"without_the_guest": {"neighbours_ang": "3 N at 1.945, 1 N at 1.954", "bader_charge_e": 1.67}, "neighbours_ang": "2 N at 2.053, 1 N at 2.059, 1 N at 2.073", "move_off_the_site_ang": 0.04, "bader_charge_e": 1.9, "gap_on_a_mesh_that_misses_the_band_edges_eV": 3.38}}], "relaxation_volume_at_the_reference_from_the_cell's_pressure_r2SCAN_ang3": 5.7, "clean_fault_r2SCAN": {"energy_mJ_per_m2": 323, "expansion_along_the_normal_ang": 0.044, "volume_for_each_site_ang3": 11.41}, "perfect_crystal_r2SCAN": {"space_group": "P6_3mc (186)", "unstrained_cell_to_which_the_indices_refer": {"a_ang": 3.184, "b_ang": 3.184, "c_ang": 5.184, "alpha": 90.0, "beta": 90.0, "gamma": 120.0}, "bulk_modulus_at_fixed_shape_and_sites_GPa": 197, "unstrained_gap_eV": 2.37}, "structures_r2SCAN": {"about": "The atoms are those nearest the guest, in Å from it, with z along the fault's normal.", "cell_ang": [[9.551, 0.0, 0.0], [0.0, 10.369, 0.0], [0.0, 0.0, 33.174]], "at_a_height_of_-0.98_ang": ["Sc 0.000 0.000 0.000", "N -1.697 0.567 -0.991", "N 1.697 0.567 -0.991", "N 0.000 -0.035 2.050", "N 0.000 -2.106 -0.002", "Ga 0.000 -2.008 1.943", "N 0.000 3.046 -0.022", "Ga -1.626 2.495 -0.934", "Ga 1.626 2.495 -0.934", "Ga 3.206 -0.098 -0.038", "Ga -3.206 -0.098 -0.038", "Ga -1.615 -0.115 -2.794", "Ga 1.615 -0.115 -2.794", "Ga -1.590 -2.710 -0.903", "Ga 1.590 -2.710 -0.903", "Ga 1.610 0.598 2.852", "Ga -1.610 0.598 2.852"], "at_the_reference": ["Sc 0.000 0.000 0.000", "N 1.684 0.633 0.987", "N -1.684 0.633 0.987", "N 0.000 0.634 -1.959", "N 0.000 -2.073 0.002", "N 0.000 3.156 0.002", "Ga 1.617 2.570 0.940", "Ga -1.618 2.570 0.940", "Ga 0.000 2.570 -1.872", "Ga 3.203 -0.041 0.011", "Ga -3.203 -0.041 0.011", "Ga 1.602 -0.039 -2.794", "Ga -1.602 -0.039 -2.794", "Ga 1.614 -0.038 2.796", "Ga -1.614 -0.038 2.796", "Ga 0.000 -2.655 -1.846", "Ga 1.597 -2.657 0.927", "Ga -1.597 -2.657 0.927"]}, "run_times": ["r²SCAN relaxation of the perfect crystal, in the DFT code (4 atoms): 12 s on 8 vCPUs (AMD EPYC).", "a search of a boundary's structures on the learned potential PET-MAD (48 atoms): 48 s on 16 vCPUs (AMD EPYC).", "r²SCAN relaxation of a fault, with single points of it and of the perfect crystal, in the DFT code (48 atoms): 442 s on 16 vCPUs (AMD EPYC).", "a search of a guest's sites and forms on the learned potential PET-MAD (288 atoms): 166 s on 16 vCPUs (AMD EPYC).", "r²SCAN runs of the wide cell without a guest, in the DFT code, 2 runs (288 atoms): 43 to 311 s each on 16 vCPUs (AMD EPYC, Intel Xeon).", "r²SCAN relaxation and single point of a guest at one site, in the DFT code, 6 runs (288 atoms): 955 to 2,367 s each on 16 vCPUs (Intel Xeon).", "HSE06 single points on r²SCAN's structures, in the DFT code (288 atoms): 5,408 s on 32 vCPUs (AMD EPYC 9755).", "PBEsol search for the perfect crystal's volume, in the DFT code (4 atoms): 4 s on 8 vCPUs (AMD EPYC).", "PBEsol single points on r²SCAN's structures, in the DFT code, 3 runs (288 atoms): 165 to 587 s each on 16 vCPUs (AMD EPYC 9755, AMD EPYC 9R45, Intel Xeon 6975P-C)."]}